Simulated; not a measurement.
{"formula": "NbMoSe5", "space_group": "P2_1/m", "property": "Bader charges", "method": {"name": "r²SCAN+rVV10, with Bader's analysis of the density", "program": "our DFT code", "known_error": "In our tests on over 100 crystals, our DFT code's and VASP's mean charges of an element differed by 0.01 e in the median, and by about 0.3 e at most, in perchlorates, where our DFT code's match a calculation with all the electrons."}, "notes": ["Sites are numbered by element in the order of the structure's list, and are given only where an element's atoms differ by 0.05 e or more.", "A Bader charge is not an oxidation state: in a salt it's usually smaller, and in an alloy it also counts how the atoms share the space.", "Our own script averages the atoms' charges, and gives any maximum of the density on a bond between two like atoms of a non-metal or metalloid to those atoms.", "Electrons between the atoms, as in an electride, count as an atom's unless the density has a maximum there."], "structure": {"cell": {"a": 9.414, "b": 3.446, "c": 10.261, "beta": 113.05}, "sites": [["Nb", "2e", 0.2181, 0.25, 0.1359], ["Mo", "2e", 0.9604, 0.25, 0.5898], ["Se", "2e", 0.2496, 0.25, 0.4113], ["Se", "2e", 0.5525, 0.25, 0.7423], ["Se", "2e", 0.6621, 0.25, 0.9897], ["Se", "2e", 0.8256, 0.25, 0.3277], ["Se", "2e", 0.9923, 0.25, 0.8626]], "relaxed_in": "r²SCAN+rVV10", "starting_structure": "a guess, made by putting other elements into another crystal's structure, and relaxing or resizing it with learned potentials"}, "values": {"mean_charges_e": {"Nb": 1.63, "Mo": 1.07, "Se": -0.54}, "charges_of_unlike_sites_e": {"Se1": -0.68, "Se2": -0.31, "Se3": -0.34, "Se4": -0.58, "Se5": -0.79}, "mean_basin_volumes_Å3": {"Nb": 12.8, "Mo": 13.8, "Se": 25.3}}, "ground_state": {"method": "r²SCAN+rVV10", "program": "our DFT code", "energy_above_hull_meV_per_atom": 61, "magnetic_order": "none"}, "run_times": {"this_property": ["Our DFT code, r²SCAN+rVV10 single point with Bader charges (14 atoms, 280 k-points): 30 s on 16 vCPUs (Intel Xeon)."]}}